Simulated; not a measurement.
{"property": "ideal shear strength", "host": "VC", "host_structure": "rock-salt", "load": "shear on (1 1 1) along [1 1 -2]", "series": ["Ideal strengths of rock-salt VC", "The ideal strength of rock-salt crystals in shear on (1 1 1) along [1 1 -2]"], "definition": "The crystal's (1 1 1) planes, whose normal is z, are sheared evenly towards [1 1 -2], which is x, with its atoms and the other five stresses relaxed. The ideal strength is the first peak of the true stress against the engineering strain, along a path that keeps the cell's periodicity and the symmetry that the load leaves. It is an upper bound for a crystal with no defects, and real ones usually fail far below it.", "method": "r²SCAN, PBEsol and RPBE each relaxed the crystal and followed its own path, in VASP 6.6.1 (a patched build), in a cell of 2 atoms with 8,000 k-points and Methfessel–Paxton smearing of 0.2 eV. All values are from plane waves to 600 eV and the PAW datasets V_sv_GW and C_GW_new. Stresses were corrected for the basis's Pulay stress. An optimiser of ours relaxed whatever the load's symmetry leaves free, until what was left should change the stress by about 1% or 0.02 GPa, though a point, even the peak, can be some 6% high where the crystal is about to give way. The highest point was then nudged, within that symmetry, and relaxed again more tightly. A fall of under 2% or 0.12 GPa isn't counted as a peak. The peak is the highest calculated point, so its strain can be off by half a step, and its stress can be about 2% low. The runs had no spin, and at the highest stress a start from parallel moments found no lower state. r²SCAN's path was tested near its highest stress, and further back if it was unstable there. The test took the phonons by finite displacements (Phonopy), at the 16 wavevectors of a supercell of 32 atoms with 216 k-points, and long waves in every direction from the elastic constants under that stress. It misses instabilities at other wavevectors, and any that has healed by that strain. Wavevectors are in the conventional cell's reciprocal vectors. A long wave's stiffness isn't given where a phonon at Γ is imaginary. There is no spin–orbit coupling, zero-point motion or temperature.", "known_errors": "On the cases calculated so far, the main method missed its check against published measurements, most of them taken from abstracts or at second hand: a crystal's lowest limit in shear differed from the stress at an indenter's first pop-in by 38% (1.9 GPa) at the median of 22 crystals, and was the higher in 12, and the order was right in 83% of the pairs whose measurements differ by over 30%. In a sample of cases, a finer k-mesh with less smearing moved most peaks by under 1%, but several metals' by up to 7%. Where a curve pauses, the mesh can also decide whether that pause counts as the first peak, and so change the value severalfold. Single points in a second code, our DFT code, on the same structures gave most peak stresses within 2%, and all over 1 GPa within 6%. A metal's first slope is less certain than its peak. ", "peak_stress_GPa": {"r2SCAN": 64.7, "PBEsol": 68.0, "RPBE": 58.0}, "agreement": "The methods span 10 GPa, or 16% of their mean size.", "strain_at_the_peak_percent": {"r2SCAN": 49.0, "PBEsol": 49.0, "RPBE": 49.0}, "how_the_path_ends": {"r2SCAN, PBEsol and RPBE": "The stress passes through a smooth peak."}, "earlier_instability": "In r²SCAN the path becomes unstable at about 14.2% strain and 32.5 GPa, which is 50% of its highest stress, by a soft phonon at q = (0.5, -0.5, 0). Beyond that the crystal would leave this path. It may fail there, or turn into a less symmetric form that carries more, which wasn't followed.", "peak_stress_over_modulus_under_this_load_r2SCAN": 0.273, "unstrained_crystal": {"space_group": "Fm-3m (225)", "conventional_cell_to_which_the_indices_refer": {"r2SCAN": {"a_ang": 4.145}, "PBEsol": {"a_ang": 4.118}, "RPBE": {"a_ang": 4.179}}, "modulus_under_this_load_from_the_elastic_constants_r2SCAN_GPa": 237, "the_same_from_a_parabola_through_the_path's_first_three_points_r2SCAN_GPa": 237, "structure_r2SCAN": {"cell_ang": [[-0.846, 1.465, 2.393], [-0.846, -1.465, 2.393], [1.692, 0.0, 2.393]], "atoms_ang": ["V 0.000 0.000 0.000", "C 0.000 0.000 3.589"]}}, "path_r2SCAN": {"columns": ["strain_percent", "stress_GPa", "energy_meV_per_atom", "volume_change_percent", "strain_along_z_percent", "the_V–C_bond_that_stretches_most_ang"], "rows": ["0.0 | 0.0 | 0.0 | 0.0 | 0.0 | 2.072", "1.4 | 3.34 | 1.3 | 0.0 | 0.0 | 2.079", "3.5 | 8.47 | 8.2 | 0.1 | 0.1 | 2.089", "7.0 | 16.9 | 32.8 | 0.4 | 0.4 | 2.108", "10.5 | 24.8 | 73.2 | 1.0 | 1.0 | 2.129", "14.0 | 32.1 | 128.1 | 1.8 | 1.8 | 2.152", "17.5 | 38.2 | 195.4 | 2.7 | 2.6 | 2.176", "21.0 | 42.8 | 272.0 | 3.6 | 3.7 | 2.2", "24.5 | 46.2 | 355.3 | 4.5 | 5.1 | 2.224", "28.0 | 49.4 | 444.2 | 5.6 | 6.6 | 2.251", "31.5 | 52.7 | 538.5 | 6.7 | 8.1 | 2.279", "35.0 | 56.0 | 638.0 | 8.0 | 9.7 | 2.309", "38.5 | 59.2 | 744.0 | 9.5 | 11.3 | 2.342", "42.0 | 61.8 | 856.5 | 11.2 | 13.1 | 2.377", "45.5 | 63.7 | 975.4 | 13.2 | 15.2 | 2.415", "49.0 | 64.7 | 1099.0 | 15.2 | 17.7 | 2.455", "52.5 | 64.5 | 1226.4 | 17.4 | 20.6 | 2.496", "56.0 | 63.0 | 1352.4 | 19.5 | 23.6 | 2.539"]}, "tests_of_stability_r2SCAN": {"columns": ["strain_percent", "lowest_phonon", "stiffness_of_the_softest_long_wave_GPa"], "rows": ["10.5 | 3.24 THz at q = (0, 0.5, -0.5) | 169.2", "14.0 | 0.98 THz at q = (0.5, -0.5, 0) | 143.0", "17.5 | 3.62i THz at q = (0.5, -0.5, 0) | 112.0", "28.0 | 6.70i THz at q = (1, 0, 0) | –", "45.5 | 16.02i THz at q = (1, 0, 0) | –"]}, "path_PBEsol_strain_percent_and_stress_GPa": "0.0 0.0; 1.4 3.44; 3.5 8.7; 7.0 17.3; 10.5 25.4; 14.0 32.7; 17.5 38.7; 21.0 43.1; 24.5 46.8; 28.0 50.3; 31.5 54.2; 35.0 58.1; 38.5 61.6; 42.0 64.7; 45.5 66.8; 49.0 68.0; 52.5 67.9; 56.0 66.2", "path_RPBE_strain_percent_and_stress_GPa": "0.0 0.0; 1.4 3.04; 3.5 7.67; 7.0 15.3; 10.5 22.4; 14.0 28.8; 17.5 34.2; 21.0 38.2; 24.5 41.5; 28.0 44.5; 31.5 47.6; 35.0 50.5; 38.5 53.4; 42.0 55.6; 45.5 57.3; 49.0 58.0; 52.5 57.9; 56.0 56.2", "at_the_highest_stress_r2SCAN": {"space_group": "C2/m (12)", "stresses_xx_yy_zz_yz_xz_xy_GPa_tension_positive": [0.05, -0.06, -0.12, 0.0, 64.7, 0.0], "bonds_in_the_cell_with_their_lengths_unstrained_and_here_ang": ["4 V–C: 2.07 to 2.45", "2 V–C: 2.07 to 1.84"], "structure": {"cell_ang": [[0.287, 1.37, 2.817], [0.287, -1.37, 2.817], [2.943, 0.0, 2.817]], "atoms_ang": ["V 0.000 0.000 0.000", "C 1.759 0.000 4.225"]}}, "run_times": ["r²SCAN relaxation of the crystal, in VASP (2 atoms): 183 s on 16 vCPUs (AMD EPYC).", "r²SCAN relaxations along the path, in VASP, 3 runs (2 atoms): 600 to 1,423 s each on 16 vCPUs (AMD EPYC).", "r²SCAN single point at the peak, and a trial of moments, in VASP (2 atoms): 755 s on 16 vCPUs (AMD EPYC).", "r²SCAN phonons and stiffness of the unstrained crystal, in VASP (32 atoms): 2,044 s on 32 vCPUs (Intel Xeon).", "r²SCAN phonons and stiffness of the strained crystal, in VASP, 5 runs (32 atoms): 5,661 to 7,720 s each on 32 vCPUs (AMD EPYC, Intel Xeon).", "PBEsol relaxation of the crystal, in VASP (2 atoms): 30 s on 16 vCPUs (Intel Xeon).", "PBEsol relaxations along the path, in VASP (2 atoms): 940 s on 16 vCPUs (Intel Xeon).", "RPBE relaxation of the crystal, in VASP (2 atoms): 38 s on 16 vCPUs (AMD EPYC).", "RPBE relaxations along the path, in VASP (2 atoms): 1,202 s on 16 vCPUs (AMD EPYC)."]}